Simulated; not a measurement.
{"formula": "AgPtCl6", "space_group": "C2/c", "property": "magnetic ground state among collinear orders", "method": {"name": "r²SCAN+rVV10", "program": "dft", "known_error": "On oxides and halides that come out as metals without a U in our tests, it told rightly whether a magnet has a net moment or is an antiferromagnet in 25 of 44, and gave moments to 32 of 38 that have no magnetic order. Its competing phases and elements may have used any of our builds. Put on one zero, their energies agreed within 0.13 meV per atom in nine of ten, but about one magnetic run in fifty ended in another state."}, "notes": ["The moments are spins alone, and a site's is that within a sphere whose radius is about 0.4 of its atom's shortest bond.", "A label such as Cl1 counts that element's sites, in the structure's order.", "The values with spin–orbit coupling rest on a further run, with no atom moved and the spins started along c. All the others leave it out.", "Without a U, r²SCAN+rVV10 can turn an insulating oxide or halide with moments into a metal.", "r²SCAN+rVV10 can give a metal moments that are too large, or that the real one lacks, and can choose the wrong order."], "caution": "Some of these results are doubtful; see the notes after them.", "structure": {"cell": {"a": 6.218, "b": 11.08, "c": 11.133, "beta": 92.28}, "sites": [["Ag", "4e", 0, 0.001, 0.25], ["Pt", "4e", 0, 0.6638, 0.25], ["Cl", "8f", 0.1531, 0.1901, 0.6327], ["Cl", "8f", 0.1565, 0.4863, 0.6323], ["Cl", "8f", 0.197, 0.163, 0.1197]], "relaxed_in": "r²SCAN+rVV10", "starting_structure": "a guess, made by putting other elements into another crystal's structure, and relaxing or resizing it with learned potentials"}, "values": {"magnetic_order": "antiferromagnetic", "kind_of_order_is_decided_in_this_method": true, "net_moment_μB_per_formula_unit": 0.0, "site_moments_μB": {"Ag": [0.35, -0.35], "Cl1": [0.05, -0.05], "Cl3": [0.06, -0.06], "Cl2": [0.13, -0.13]}, "with_spin_orbit": {"sizes_of_spin_moments_μB": {"Ag": 0.35}}, "without_it_on_the_same_k_points": {"sizes_of_spin_moments_μB": {"Ag": 0.35}}, "list_of_orders_from_another_structure_or_filling": [{"order": "parallel spins", "energy_meV_per_magnetic_atom": 0}, {"order": "the ground state's order (spins opposed in all of the Ag–Ag pairs at 5.46 Å and 2/3 at 6.32 Å)", "energy_meV_per_magnetic_atom": 8.4}, {"order": "spins opposed in half of the Ag–Ag pairs at 5.46 Å and none at 6.32 Å", "energy_meV_per_magnetic_atom": 13.3}, {"order": "spins opposed in none of the Ag–Ag pairs at 5.46 Å and 2/3 at 6.32 Å", "energy_meV_per_magnetic_atom": 25}]}, "ground_state": {"method": "r²SCAN+rVV10", "program": "dft", "energy_above_hull_meV_per_atom": 0}, "notes_on_the_results": {"notes": ["By their coarse meshes of k-points, the list's energies can be several meV off.", "The runs in the list of orders had another structure, spin state or filling of the orbitals than the ground state, so their energies don't measure the coupling of its spins.", "The crystal's relaxation began in space group P-31c with 16 atoms in the primitive cell, and didn't keep that symmetry.", "Spins are opposed in all of the Ag–Ag pairs at 5.57 Å and in none at 6.22 Å. The spins form alternating (011) layers, 3.9 Å apart.", "This is the lowest state found from 14 collinear starts. The list's distances and energies, per Ag, are from rougher runs with fewer k-points, on the structure to which parallel spins first relaxed. With the two compared states relaxed and with the full k-points, this state lies 7.0 meV per Ag below parallel spins. The list leaves out further states, from +40 up.", "This order ends lower than in the list, after a relaxation that strains the crystal by up to 2.8% and shifts atoms by up to 0.11 Å.", "Parallel spins gain 4.1 meV per Ag when they are relaxed from this order's own structure. The comparison of the orders is with that state, on a finer k-mesh than the other final runs', on whose own mesh it lies 7.0 meV per Ag above this one.", "The ground state's Fermi level lies about 0.2 eV below a gap of about 1.4 eV, with 4 holes between them for every 32 atoms."]}}